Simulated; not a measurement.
{"reaction": "VOCl3 + Si2H6 → VH(O)Cl2 + SiH3SiH2Cl", "what": "Exchange of ligands in the gas: Cl on V changes places with H on the Si of Si2H6.", "about": "One reaction of two uncharged molecules in the gas. The first is a precursor for atomic layer or chemical vapour deposition, a fragment of one or the product of its earlier exchanges, and the other a co-reactant, etchant, by-product or radical that it may meet. Such reactions run where doses overlap, and are only analogues of those on a surface. The reaction was listed by rule, so the same pair may react faster in another way, and its molecules may never have been made. Each is taken as a monomer, though some, such as BH3 and many of Al's, dimerise. Formulas show which atoms are joined, and no multiple bonds.", "method": {"program": "PySCF 2.15.1, in Gaussian basis sets with density fitting. Elements beyond Kr have scalar-relativistic core potentials, and lighter ones no relativity.", "search": "The learned potential OrbMol-v2 searched each molecule's shapes, conformers and spins. It sought the path from random guesses with the bonds half made, and by drawing the free molecules together, and followed each saddle down on both sides. Isomers of one complex are taken to interconvert freely.", "structures": "The lowest few forms of each molecule and the lowest path's saddles were relaxed in ωB97X-D3(BJ), in def2-TZVP with def2-SVP on C and H. So were that path's intermediates, and the reactants' complex and the deepest one where the potential binds them by over 34 kJ/mol, in one whole spin. That functional also gave the harmonic vibrations (by finite differences), the dipoles, the Mayer bond orders and the Hirshfeld charges, whose free atoms are spherical, spin-restricted Hartree–Fock ones.", "energies": "Single points on those structures in def2-TZVPD, with no counterpoise correction. ωB97M-V is the main method, and each molecule has the spin that is lowest in it. Open shells are unrestricted, and so is a singlet saddle, pair's complex or molecule with a partly filled d shell, where ωB97X-D3(BJ) finds that lower. Those states were tested for stability only in that functional, from which the others start. The d⁰ molecules of Cr, Ru and Os were tested too, unless a doubt says otherwise, but are taken as open shells only where all four functionals prefer that by 8 kJ/mol or more, since exact exchange favours it. Other singlet molecules are restricted and untested. r²SCAN has no exact exchange, and usually puts barriers too low. Spin–orbit coupling is left out, but for the levels of free O, OH and halogen atoms, which are from separate first-order PBE0 runs in our DFT code.", "CCSD(T)": "On restricted Hartree–Fock orbitals with a frozen core, in def2-TZVPP, plus MP2's change on going to def2-QZVPP. It isn't extrapolated to a complete basis. Transition metals' outer s and p shells, and the d shells of Ga to Br and In to I, are correlated in these valence bases with no counterpoise correction, which overbinds their saddles and complexes (by up to 26 kJ/mol, or 39%, in a few tests in MP2).", "thermal_terms": "Ideal gases at 1 bar, of rigid rotors with unscaled harmonic vibrations, each in one conformer. The entropy of modes under about 100 cm⁻¹ is damped by Grimme's formula. All the methods share these terms.", "rates": "Transition-state theory from the free reactants over each saddle, with Eckart's tunnelling. That is in series with their meeting, as hard spheres 5 Å across, and with the products' parting, by detailed balance with such a meeting (or for a single product, with its falling apart at kT/h). They're forward rates, in the limit of high pressure, with any complex in a steady state. An error of 10 kJ/mol changes one eightfold at 300 °C. The shared entropies' error can be tenfold too, and isn't in the spread."}, "known_errors": ["Against measurements on small molecules, ωB97M-V missed three of our five marks. Its reaction enthalpies are off by 7 kJ/mol on average (8%) in 27 cases with no transition metal, which passed, and by 20 (24%) in 14 with one, which missed. Its 16 rates of abstraction are off threefold on average, which passed. Its 12 other rates are off twentyfold, and their changes between like cases by 106%, which missed. The worst are its only two of transition metals: Ti(NMe2)4 with NH3 is ten million times too slow, for no known reason, and Fe(CO)4 with H2, which changes spin, 20,000 times too fast. Its 20 activation energies are off by 7 kJ/mol (42%), which missed. In that order CCSD(T), which lacks that Ti case, is off by 6%, 16%, elevenfold, eightfold and 21%. Four more cases have no calculated rate. Nearly all the rates are of silanes and germanes, and none is of Mo, W, Ru, Rh or Ir, nor of an exchange between centres, a silylation, an addition to an oxo or a transfer of O.", "In 47 random cases with a rate, most of them small, a separate search from other random starts gave one over ten times higher in 1 (2%), by 300,000 times, and over ten times lower in 2.", "DFT refines only the potential's lowest saddle for a stage, unless that fails. "], "molecules": {"VOCl3": {"spin": "singlet", "reacting_bonds": ["V–Cl 2.12 Å, order 1.12"], "charges_e": ["V +0.45"], "dipole_D": 0.34, "symmetry_number": 3}, "Si2H6": {"spin": "singlet", "reacting_bonds": ["Si–H 1.49 Å, order 0.95"], "charges_e": ["Si +0.20"], "dipole_D": 0.0, "symmetry_number": 6}, "VH(O)Cl2": {"spin": "singlet", "reacting_bonds": ["V–H 1.59 Å, order 0.93"], "charges_e": ["V +0.46"], "dipole_D": 0.63, "symmetry_number": 1}, "SiH3SiH2Cl": {"spin": "singlet", "reacting_bonds": ["Si–Cl 2.06 Å, order 1.11"], "charges_e": ["Si +0.25"], "dipole_D": 1.44, "symmetry_number": 1}}, "reaction_enthalpy_at_298_K_kJ_mol": {"ωB97M-V": 33.4, "PW6B95-D3(BJ)": 48.6, "PBE0-D3(BJ)": 50.0, "r²SCAN-D4": 65.0, "CCSD(T)": 47.6, "range": "31.6 kJ/mol, 65% of their mean size", "signs": "agree"}, "of_which_zero_point_kJ_mol": -0.9, "reaction_entropy_at_298_K_J_mol_K": 30.7, "ωB97M-V_reaction_free_energy_at_1_bar_kJ_mol": {"100 °C": 22.1, "200 °C": 19.3, "300 °C": 16.5, "400 °C": 13.7}, "paths": [{"whole_spin": "singlet", "tries": 192, "path": "The lowest found. A lower one may exist.", "stages": [{"saddle_between": "the reactants' complex and the products' complex, by descents in DFT", "imaginary_mode_cm-1": "283i", "enthalpy_over_the_free_reactants_at_298_K_kJ_mol": {"ωB97M-V": 95.2, "PW6B95-D3(BJ)": 88.3, "PBE0-D3(BJ)": 86.2, "r²SCAN-D4": 95.2, "CCSD(T)": 96.5, "range": "10.3 kJ/mol, 11% of their mean size", "signs": "agree"}, "of_which_zero_point_kJ_mol": 5.2, "entropy_at_298_K_J_mol_K": -160.8, "parting": ["V–Cl 2.35 Å, order 0.69", "Si–H 1.70 Å, order 0.37"], "forming": ["V–H 1.67 Å, order 0.55", "Si–Cl 2.37 Å, order 0.58"], "other_bonds_between_the_two": ["V–Si 3.01 Å, order 0.25"], "charge_on_the_first_reactants_atoms_e": -0.09, "structure_Å": "V 0.00 0.00 0.00; Cl -1.91 -0.84 1.07; Cl 1.91 0.90 0.44; Cl -1.17 1.66 -0.74; O 0.24 -1.02 -1.12; Si 0.12 -3.81 0.48; H 1.44 -3.61 -0.15; H -0.97 -3.76 -0.53; H 0.10 -5.12 1.19; Si -0.22 -2.16 2.08; H -1.25 -2.49 3.10; H 0.53 -0.82 1.36; H 1.01 -1.97 2.92"}]}], "rates": {"°C": [100, 200, 300, 400], "log10_rate_constant_cm3_per_molecule_and_s": {"ωB97M-V": [-28.2, -25.3, -23.3, -22.0], "PW6B95-D3(BJ)": [-27.2, -24.5, -22.7, -21.4], "PBE0-D3(BJ)": [-26.9, -24.3, -22.5, -21.3], "r²SCAN-D4": [-28.2, -25.3, -23.4, -22.0], "CCSD(T)": [-28.4, -25.4, -23.5, -22.1], "range": [1.5, 1.1, 1.0, 0.8]}, "ωB97M-V_log10_chance_per_collision": [-18.7, -15.8, -14.0, -12.6], "ωB97M-V_limited_at_300_°C_by": "a saddle", "ωB97M-V_tunnelling_factor_at_the_highest_saddle": [1.1, 1.0, 1.0, 1.0]}, "run_times": ["search over shapes, conformers and spins, with the learned potential OrbMol-v2, 4 runs (5 to 8 atoms): 12 to 17 s each on 4 vCPUs (AMD EPYC, Intel Xeon).", "ωB97X-D3(BJ) relaxations and vibrations, and single points in four functionals, in PySCF, 2 runs (5 atoms): 93 to 162 s each on 8 vCPUs (AMD EPYC).", "ωB97X-D3(BJ) relaxations and vibrations, and single points in four functionals, in PySCF, 2 runs (8 atoms): 60 to 114 s each on 4 vCPUs (AMD EPYC, Intel Xeon).", "search for a reaction's path, with the learned potential OrbMol-v2, 2 runs (13 atoms): 272 to 542 s each on 16 vCPUs (AMD EPYC).", "ωB97X-D3(BJ) saddle search and vibrations, and single points in four functionals, in PySCF (13 atoms): 2,743 s on 8 vCPUs (AMD EPYC).", "CCSD(T) in a triple-zeta basis, and MP2 in that and a quadruple-zeta one, in PySCF (13 atoms): 4,757 s on 16 vCPUs (AMD EPYC).", "CCSD(T) in a triple-zeta basis, and MP2 in that and a quadruple-zeta one, in PySCF, 2 runs (5 atoms): 205 to 396 s each on 8 vCPUs (AMD EPYC).", "CCSD(T) in a triple-zeta basis, and MP2 in that and a quadruple-zeta one, in PySCF, 2 runs (8 atoms): 59 to 179 s each on 4 vCPUs (AMD EPYC)."]}